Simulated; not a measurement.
{"material": "P-3m1 Sc₂C(0001) on F-43m InP(110)", "family": "metals on semiconductors and insulators", "design": {"substrate": "InP", "film": "Sc2C", "fit": 1}, "method": "One abrupt interface between two stoichiometric slabs in vacuum, at 0 K, with the film strained to the substrate. Indices are on the axes of each space group's standard setting. Each crystal was relaxed beforehand in r²SCAN+rVV10 in VASP. The learned potential PET-MAD ranked its faces and endings, and with D3 chose the arrangement, and but for magnetic metals and some other magnets set the film's thinning and inner displacements and each slab's far face, which DFT holds as they are. r²SCAN+rVV10 in our DFT code (PAW, 480 eV, dipole correction) relaxed up to 6 Å on each side of the interface, and the same atoms of each slab alone, for up to three pairs of endings. The values are those of the pair with the highest work of separation less the cost of its two cuts, which is the potential's less what the bare slabs gain in DFT. Band edges are those of the unstrained bulk crystals in HSE06, plus any spin–orbit shift from r²SCAN in VASP, lined up by the atoms' potentials in each slab's middle, and followed to the interface along any field there.", "check_against_measurements": {"summary": "The barriers were compared with published measurements on 249 pairs, whatever face was measured and with a pair's two barriers related by its measured gap, and were 0.45 eV off for electrons and 0.53 for holes (root mean square), with the largest misses on wide gaps. Their differences between two substrates under one metal beat predicting none, though for electrons only narrowly without the gaps of over 5 eV, but those between two metals on one substrate didn't: they were 0.44 eV off against 0.38, though 70% of those measured at 0.2 eV or more had the right sign. The works were compared with those of 62 pairs, mostly from liquid drops on ceramics or glass and then raised by 28% (the median by which the solid metals' calculated surface energies exceed their liquids' measured surface tensions), and were 0.76 J/m² too high on average, most of all on nitrides, SiC and diamond, and their differences were worse than predicting none (1.04 against 0.54 J/m²). The dipole is unchecked. Where two metals' barriers were calculated to differ by 0.65 eV or more, the measured difference was typically a third of that, so a ranking of metals is the calculation's, and may not hold in real contacts. The 25 electron barriers that were calculated at 0.6 eV or less, with 1.5 eV or more for holes, were 0.5 eV too low on average. About a fifth of the library was added after this comparison: most of its magnets, ordered alloys and semimetals, every crystal of over 24 atoms, and those with Pr, Nd or a noble gas. Eleven electron barriers with those metals, seven of them Cr's, were then 0.77 eV off, or 0.43 without Cr on BN, which was 2.2 eV too low. Three more were stopped unfinished.", "properties": {"electron barrier": {"bar": "missed, with an error in a change of substrate of 0.63 eV, against a bar of 0.40 and 1.31 for predicting no change", "least_change_taken_as_resolved": "0.65 eV"}, "hole barrier": {"bar": "missed, with an error in a change of substrate of 0.80 eV, against a bar of 0.40 and 1.71 for predicting no change", "least_change_taken_as_resolved": "0.8 eV"}}, "failed": {"a barrier's change between two metals on one substrate": "an error of 0.44 eV, against a bar of 0.40 and 0.38 for predicting no change", "work of separation": "an error in a change of 1.04 J/m², against a bar of 0.45 and 0.54 for predicting no change"}}, "known_limit": "Against measurements of liquid metals on crystals with a gap, this method's works of separation did worse than predicting no change. They are those of ideal, clean faces, and can be many times the measured ones, above all on diamond, SiC and nitrides. Our DFT code often warns that a k-mesh, which is shifted off Γ, lacks the crystal's symmetry. For 107 bulk crystals with that warning, the HSE06 gaps were within 0.1 eV of VASP's. Its effect on the slabs is untested.", "warnings": ["Nothing tests how far the two crystals would react in time, or whether this interface could be grown. Other faces, endings or oxygen contents can give very different values."], "caution": "Some of these results are doubtful; see the notes after them.", "substrate": {"formula": "InP", "space_group": "F-43m", "lattice_lengths_A": [5.886, 5.886, 5.886], "face": "(110)", "cells_in_the_ending": 1, "outer_planes_before_relaxing": "InP, InP at 2.1 Å", "on_the_relaxed_bare_face": "each element's outermost atom lies at a depth of 0.0 Å for P and 0.7 Å for In", "hse06_gap_eV": 1.38, "r2scan_rvv10_gap_without_spin_orbit_coupling_eV": 1.06, "spin_orbit_coupling_included": true, "bare_ionisation_energy_eV": 5.61, "bare_electron_affinity_eV": 4.23}, "film": {"formula": "Sc2C", "space_group": "P-3m1", "lattice_lengths_A": [3.322, 3.322, 5.645], "face": "(0001)", "cells_in_the_ending": 1, "outer_planes_before_relaxing": "Sc, C at 1.2 Å, Sc at 2.5 Å", "on_the_relaxed_bare_face": "each element's outermost atom lies at a depth of 0.0 Å for Sc and 1.1 Å for C", "note": "The lattice lengths are the unstrained crystal's, and the bare levels the strained film's.", "bare_work_function_eV": 4.17}, "fit": "10 cells of Sc₂C(0001) on 4 of InP(110), with [1-100] along [001], in 98.0 Å² and 178 atoms; the film is strained by +2.3% and +0.2% in the plane and +0.4% along its normal", "values": {"electron_barrier_eV": 0.29, "hole_barrier_eV": 1.09, "work_of_separation_J_per_m2": 2.48, "shortest_distance_across_A": 2.58, "interface_dipole_eV": -0.35}, "standard_errors": {}, "definitions": {"electron_barrier_eV": "The substrate's conduction edge less the Fermi level.", "hole_barrier_eV": "The Fermi level less the substrate's valence edge.", "work_of_separation_J_per_m2": "The energy to part the interface into two relaxed slabs, with the film still strained.", "shortest_distance_across_A": "The shortest distance between an atom of the substrate and one of the film.", "interface_dipole_eV": "How far joining raises the film's levels against the substrate's, from where a common vacuum level puts them."}, "search": ["the learned potential PET-MAD, with D3's dispersion, relaxed 32 placings, and has a work of separation of 2.49 J/m² for this one", "InP ends, before relaxing and in one cell of its face, in InP, InP at 2.1 Å", "Sc₂C ends, before relaxing and in one cell of its face, in Sc, C at 1.2 Å, Sc at 2.5 Å"], "other_endings": [], "bonding": "shortest distance across 2.58 Å (Sc–P, the film's atom first); contacts within 1.17 times their covalent radii and 0.7 Å of both atoms' shortest: Sc–P 10.2 per nm² at 2.58–3.07 Å, Sc–In 10.2 per nm² at 2.78–3.46 Å", "structure": {"cell_A": [[0.0, 5.886, 0.0], [-16.648, 0.0, 0.0], [0.0, 0.0, 50.4]], "symbols": "In P In P In P In P In P In P In P In P In P In P In P In P In P In P In P In P In P In P In P In P In P In P In P In P In P In P In P In P In P In P In P In P In P In P In P In P In P In P In P In P In P In P In P In P Sc C Sc Sc C Sc Sc C Sc Sc C Sc Sc C Sc Sc C Sc Sc C Sc Sc C Sc Sc C Sc Sc C Sc Sc C Sc Sc C Sc Sc C Sc Sc C Sc Sc C Sc Sc C Sc Sc C Sc Sc C Sc Sc C Sc Sc C Sc Sc C Sc Sc C Sc Sc C Sc Sc C Sc Sc C Sc Sc C Sc Sc C Sc Sc C Sc Sc C Sc Sc C Sc", "substrate_atoms": 88, "positions_from_the_learned_potential_A": [[-12.49, 5.47, 7.52], [-10.41, 4.23, 6.86], [-10.4, 2.93, 9.08], [-12.48, 1.47, 9.18], [-12.48, 5.87, 11.28], [-10.4, 4.38, 11.22], [-10.41, 2.94, 13.32], [-12.49, 1.47, 13.32], [-12.49, 0.0, 15.4], [-10.41, 4.41, 15.4], [-10.41, 2.94, 17.48], [-12.49, 1.47, 17.48], [-12.49, 0.0, 19.57], [-10.41, 4.41, 19.57], [-10.41, 2.94, 21.65], [-12.49, 1.47, 21.65], [-12.48, 5.86, 23.67], [-10.4, 4.39, 23.77], [-10.41, 3.0, 25.92], [-12.5, 1.57, 25.63], [-12.51, 0.43, 27.81], [-10.6, 4.28, 28.14], [-8.33, 5.47, 7.52], [-6.24, 4.23, 6.86], [-6.24, 2.93, 9.08], [-8.32, 1.47, 9.18], [-8.32, 5.87, 11.28], [-6.24, 4.38, 11.22], [-6.24, 2.94, 13.32], [-8.32, 1.47, 13.32], [-8.32, 0.0, 15.4], [-6.24, 4.41, 15.4], [-6.24, 2.94, 17.48], [-8.32, 1.47, 17.48], [-8.32, 0.0, 19.57], [-6.24, 4.41, 19.57], [-6.24, 2.94, 21.65], [-8.32, 1.47, 21.65], [-8.33, 5.85, 23.68], [-6.24, 4.38, 23.77], [-6.25, 2.84, 25.81], [-8.37, 1.42, 25.75], [-8.26, 0.11, 27.9], [-6.37, 3.91, 28.1], [-4.16, 5.47, 7.52], [-2.08, 4.23, 6.86], [-2.08, 2.93, 9.08], [-4.16, 1.47, 9.18], [-4.16, 5.87, 11.28], [-2.08, 4.38, 11.22], [-2.08, 2.94, 13.32], [-4.16, 1.47, 13.32], [-4.16, 0.0, 15.4], [-2.08, 4.41, 15.4], [-2.08, 2.94, 17.48], [-4.16, 1.47, 17.48], [-4.16, 0.0, 19.57], [-2.08, 4.41, 19.57], [-2.08, 2.94, 21.65], [-4.16, 1.47, 21.65], [-4.16, 5.86, 23.69], [-2.09, 4.38, 23.78], [-2.09, 2.92, 25.88], [-4.15, 1.37, 25.82], [-4.24, 5.83, 27.94], [-1.85, 4.15, 28.12], [-0.0, 5.47, 7.52], [-14.57, 4.23, 6.86], [-14.56, 2.93, 9.08], [-16.65, 1.47, 9.18], [-16.65, 5.87, 11.28], [-14.57, 4.38, 11.22], [-14.57, 2.94, 13.32], [0.0, 1.47, 13.32], [0.0, 0.0, 15.4], [-14.57, 4.41, 15.4], [-14.57, 2.94, 17.48], [0.0, 1.47, 17.48], [0.0, 0.0, 19.57], [-14.57, 4.41, 19.57], [-14.57, 2.94, 21.65], [0.0, 1.47, 21.65], [-0.01, 5.85, 23.67], [-14.57, 4.42, 23.75], [-14.57, 3.06, 25.91], [-16.62, 1.53, 25.66], [-16.63, 0.35, 27.83], [-14.51, 4.36, 28.15], [-5.75, 4.9, 43.54], [-4.08, 3.92, 42.4], [-4.08, 5.88, 41.13], [-5.76, 4.89, 38.12], [-4.09, 3.91, 36.9], [-4.09, 5.87, 35.67], [-4.41, 4.11, 32.74], [-2.76, 3.11, 31.5], [-2.73, 5.1, 30.37], [-9.08, 4.9, 43.54], [-7.41, 3.92, 42.4], [-7.41, 5.88, 41.13], [-9.09, 4.89, 38.12], [-7.42, 3.91, 36.9], [-7.42, 5.87, 35.67], [-7.74, 4.1, 32.73], [-6.06, 3.13, 31.53], [-6.07, 5.14, 30.34], [-7.41, 1.96, 43.54], [-5.75, 0.98, 42.4], [-5.75, 2.94, 41.13], [-7.42, 1.94, 38.12], [-5.76, 0.96, 36.9], [-5.76, 2.93, 35.67], [-6.08, 1.2, 32.75], [-4.41, 0.22, 31.61], [-4.43, 2.16, 30.3], [-12.41, 4.9, 43.54], [-10.74, 3.92, 42.4], [-10.74, 5.88, 41.13], [-12.42, 4.89, 38.12], [-10.75, 3.91, 36.9], [-10.75, 5.87, 35.67], [-11.09, 4.07, 32.67], [-9.37, 3.09, 31.46], [-9.4, 5.06, 30.35], [-10.74, 1.96, 43.54], [-9.08, 0.98, 42.4], [-9.07, 2.94, 41.13], [-10.75, 1.94, 38.12], [-9.09, 0.96, 36.9], [-9.09, 2.93, 35.67], [-9.42, 1.17, 32.69], [-7.72, 0.2, 31.57], [-7.68, 2.18, 30.27], [-15.73, 4.9, 43.54], [-14.07, 3.92, 42.4], [-14.07, 5.88, 41.13], [-15.75, 4.89, 38.12], [-14.08, 3.91, 36.9], [-14.08, 5.87, 35.67], [-14.39, 4.06, 32.64], [-12.72, 3.06, 31.38], [-12.72, 4.98, 30.22], [-14.07, 1.96, 43.54], [-12.41, 0.98, 42.4], [-12.4, 2.94, 41.13], [-14.08, 1.94, 38.12], [-12.42, 0.96, 36.9], [-12.42, 2.93, 35.67], [-12.75, 1.13, 32.61], [-11.06, 0.16, 31.47], [-11.03, 2.15, 30.18], [-2.42, 4.9, 43.54], [-0.75, 3.92, 42.4], [-0.75, 5.88, 41.13], [-2.43, 4.89, 38.12], [-0.76, 3.91, 36.9], [-0.76, 5.87, 35.67], [-1.06, 4.09, 32.71], [-16.07, 3.07, 31.41], [-16.07, 5.01, 30.27], [-0.75, 1.96, 43.54], [-15.74, 0.98, 42.4], [-15.73, 2.94, 41.13], [-0.76, 1.94, 38.12], [-15.75, 0.96, 36.9], [-15.75, 2.93, 35.67], [-16.03, 1.15, 32.64], [-14.39, 0.13, 31.42], [-14.41, 2.12, 30.12], [-4.08, 1.96, 43.54], [-2.42, 0.98, 42.4], [-2.42, 2.94, 41.13], [-4.09, 1.94, 38.12], [-2.43, 0.96, 36.9], [-2.43, 2.93, 35.67], [-2.72, 1.19, 32.73], [-1.07, 0.18, 31.52], [-1.11, 2.18, 30.22]], "relaxed_positions_A": [[-12.49, 5.47, 7.52], [-10.41, 4.23, 6.86], [-10.4, 2.93, 9.08], [-12.48, 1.47, 9.18], [-12.48, 5.87, 11.28], [-10.4, 4.38, 11.22], [-10.41, 2.94, 13.32], [-12.49, 1.47, 13.32], [-12.49, 0.0, 15.4], [-10.41, 4.41, 15.4], [-10.41, 2.94, 17.48], [-12.49, 1.47, 17.48], [-12.49, 0.0, 19.57], [-10.41, 4.41, 19.57], [-10.41, 2.94, 21.65], [-12.49, 1.47, 21.65], [-12.48, 5.86, 23.68], [-10.4, 4.39, 23.77], [-10.41, 3.0, 25.94], [-12.5, 1.57, 25.64], [-12.51, 0.44, 27.84], [-10.6, 4.27, 28.19], [-8.33, 5.47, 7.52], [-6.24, 4.23, 6.86], [-6.24, 2.93, 9.08], [-8.32, 1.47, 9.18], [-8.32, 5.87, 11.28], [-6.24, 4.38, 11.22], [-6.24, 2.94, 13.32], [-8.32, 1.47, 13.32], [-8.32, 0.0, 15.4], [-6.24, 4.41, 15.4], [-6.24, 2.94, 17.48], [-8.32, 1.47, 17.48], [-8.32, 0.0, 19.57], [-6.24, 4.41, 19.57], [-6.24, 2.94, 21.65], [-8.32, 1.47, 21.65], [-8.33, 5.85, 23.69], [-6.24, 4.38, 23.77], [-6.25, 2.84, 25.84], [-8.37, 1.42, 25.75], [-8.23, 0.15, 27.94], [-6.31, 3.88, 28.17], [-4.16, 5.47, 7.52], [-2.08, 4.23, 6.86], [-2.08, 2.93, 9.08], [-4.16, 1.47, 9.18], [-4.16, 5.87, 11.28], [-2.08, 4.38, 11.22], [-2.08, 2.94, 13.32], [-4.16, 1.47, 13.32], [-4.16, 0.0, 15.4], [-2.08, 4.41, 15.4], [-2.08, 2.94, 17.48], [-4.16, 1.47, 17.48], [-4.16, 0.0, 19.57], [-2.08, 4.41, 19.57], [-2.08, 2.94, 21.65], [-4.16, 1.47, 21.65], [-4.16, 5.85, 23.7], [-2.08, 4.38, 23.77], [-2.07, 2.93, 25.9], [-4.14, 1.38, 25.8], [-4.24, 5.92, 27.97], [-1.87, 4.14, 28.17], [-0.0, 5.47, 7.52], [-14.57, 4.23, 6.86], [-14.56, 2.93, 9.08], [-16.65, 1.47, 9.18], [-16.65, 5.87, 11.28], [-14.57, 4.38, 11.22], [-14.57, 2.94, 13.32], [0.0, 1.47, 13.32], [0.0, 0.0, 15.4], [-14.57, 4.41, 15.4], [-14.57, 2.94, 17.48], [0.0, 1.47, 17.48], [0.0, 0.0, 19.57], [-14.57, 4.41, 19.57], [-14.57, 2.94, 21.65], [0.0, 1.47, 21.65], [-0.0, 5.85, 23.68], [-14.56, 4.41, 23.75], [-14.56, 3.07, 25.93], [-16.61, 1.53, 25.67], [-16.63, 0.36, 27.86], [-14.51, 4.34, 28.19], [-6.08, 5.01, 43.62], [-4.41, 4.02, 42.48], [-4.41, 5.99, 41.22], [-6.09, 4.99, 38.21], [-4.43, 4.01, 36.98], [-4.43, 5.97, 35.76], [-4.4, 4.13, 32.8], [-2.76, 3.13, 31.52], [-2.74, 5.12, 30.41], [-9.41, 5.01, 43.62], [-7.74, 4.02, 42.48], [-7.74, 5.99, 41.22], [-9.42, 4.99, 38.21], [-7.76, 4.01, 36.98], [-7.76, 5.97, 35.76], [-7.73, 4.12, 32.79], [-6.06, 3.14, 31.57], [-6.07, 5.16, 30.4], [-7.74, 2.06, 43.62], [-6.08, 1.08, 42.48], [-6.08, 3.04, 41.22], [-7.76, 2.05, 38.21], [-6.09, 1.07, 36.98], [-6.09, 3.03, 35.76], [-6.07, 1.2, 32.8], [-4.41, 0.21, 31.63], [-4.44, 2.17, 30.35], [-12.74, 5.01, 43.62], [-11.07, 4.02, 42.48], [-11.07, 5.99, 41.22], [-12.75, 4.99, 38.21], [-11.09, 4.01, 36.98], [-11.09, 5.97, 35.76], [-11.08, 4.09, 32.73], [-9.38, 3.11, 31.48], [-9.4, 5.09, 30.39], [-11.07, 2.06, 43.62], [-9.41, 1.08, 42.48], [-9.41, 3.04, 41.22], [-11.09, 2.05, 38.21], [-9.42, 1.07, 36.98], [-9.42, 3.03, 35.76], [-9.41, 1.18, 32.74], [-7.72, 0.2, 31.6], [-7.68, 2.18, 30.32], [-16.07, 5.01, 43.62], [-14.4, 4.02, 42.48], [-14.4, 5.99, 41.22], [-16.08, 4.99, 38.21], [-14.42, 4.01, 36.98], [-14.42, 5.97, 35.76], [-14.39, 4.08, 32.71], [-12.72, 3.08, 31.43], [-12.72, 5.02, 30.28], [-14.4, 2.06, 43.62], [-12.74, 1.08, 42.48], [-12.74, 3.04, 41.22], [-14.42, 2.05, 38.21], [-12.75, 1.07, 36.98], [-12.75, 3.03, 35.76], [-12.74, 1.14, 32.68], [-11.06, 0.17, 31.5], [-11.05, 2.16, 30.23], [-2.75, 5.01, 43.62], [-1.08, 4.02, 42.48], [-1.08, 5.99, 41.22], [-2.76, 4.99, 38.21], [-1.1, 4.01, 36.98], [-1.1, 5.97, 35.76], [-1.07, 4.1, 32.76], [-16.07, 3.09, 31.44], [-16.06, 5.04, 30.33], [-1.08, 2.06, 43.62], [-16.07, 1.08, 42.48], [-16.07, 3.04, 41.22], [-1.1, 2.05, 38.21], [-16.08, 1.07, 36.98], [-16.08, 3.03, 35.76], [-16.04, 1.15, 32.7], [-14.39, 0.16, 31.46], [-14.4, 2.13, 30.19], [-4.41, 2.06, 43.62], [-2.75, 1.08, 42.48], [-2.75, 3.04, 41.22], [-4.43, 2.05, 38.21], [-2.76, 1.07, 36.98], [-2.76, 3.03, 35.76], [-2.73, 1.19, 32.77], [-1.09, 0.18, 31.54], [-1.1, 2.18, 30.27]], "largest_force_eV_per_A": 0.043}, "notes_on_the_results": {"warnings": ["The joined cell has rearranged, moving an atom of Sc in Sc₂C by 2.0 Å, and another search could end elsewhere.", "Alone, the slab of Sc₂C has rearranged, moving an atom of Sc by 1.9 Å, much as in the joined cell. Its bare levels are that slab's, and the work is measured against it."]}, "run_times": ["structure search with the learned potential PET-MAD and D3 (178 atoms): 298 s on 16 vCPUs (AMD EPYC).", "r²SCAN+rVV10 potentials and edges of a bulk crystal in our DFT code (2 atoms): 13 s on 16 vCPUs (Intel Xeon).", "HSE06 band edges of a bulk crystal in our DFT code (2 atoms): 19 s on 16 vCPUs (Intel Xeon).", "r²SCAN+rVV10 relaxation of a slab in our DFT code, 2 runs (88 to 178 atoms): 104 to 1,837 s each on 16 vCPUs (AMD EPYC).", "r²SCAN+rVV10 single point of a slab in our DFT code (178 atoms): 209 s on 60 vCPUs (AMD EPYC).", "r²SCAN+rVV10 single point of a slab in our DFT code (88 atoms): 75 s on 16 vCPUs (AMD EPYC).", "r²SCAN+rVV10 relaxation of a slab in our DFT code (90 atoms): 826 s on 16 vCPUs (AMD EPYC).", "r²SCAN+rVV10 single point of a slab in our DFT code (90 atoms): 313 s on 16 vCPUs (Intel Xeon)."]}